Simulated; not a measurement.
{"property": "nucleation of a metal on a surface: a small cluster, flat against heaped", "metal": "Zn", "atoms": 3, "substrate": "monolayer 1T-HfS₂", "series": ["Zn clusters on monolayer 1T-HfS₂, by the number of atoms", "Clusters of 3 atoms on monolayer 1T-HfS₂, by the metal", "Clusters of 3 Zn atoms, by the substrate"], "slab": "It's one free-standing layer. Its cell has 48 atoms.", "method": "Plane-wave PAW DFT, with a dipole correction, a 2×2 k-mesh and 0.03 eV of Gaussian smearing, from which the energies are extrapolated to none. r²SCAN+rVV10 (cutoff 450 eV) chose the structures. PBEsol (420 eV) and rev-vdW-DF2 (420 eV) relaxed those again wherever they give a value, with no wider search. Each of these has its own lattice constant. In the DFT code each final energy had a search for lower electronic states with collinear spins, which doesn't try every magnetic order. There is no spin–orbit, zero-point or thermal term, and no vibrations were calculated. The free atom is in each method's lowest state, which needn't be the real atom's.", "search": "The learned potentials PET-MAD-S v1.6.0 and PET-OMat-S v1.0.0 (with D3) and a third one relaxed 370 random, grown and altered starts, and any that split or came within 4.3 Å of its periodic image was dropped. r²SCAN+rVV10 at 450 eV on a 1×1 k-mesh shifted off Γ began to relax 21 of their low structures, and went on with 6, of which 3 had the full settings. A potential also chose some of the relaxations' steps, but every structure here ends on DFT's own forces (at most 0.06 eV/Å, or 0.08 in the other relaxed methods).", "definitions": "A cluster is heaped if an atom sits on top of others, or stands over 1.2 Å above one and clearly further from the slab, so an upright one counts. Any other is called flat, and can be tilted, puckered or even three-dimensional. Either may be a saddle. One under which a bond of the slab has parted counts apart, as reacted. Reactions, alloying and defects weren't searched for. But for their difference, the energies are of the lower of flat and heaped, and a positive binding is a gain.", "known_errors": "This method missed our own marks against measurements. In r²SCAN+rVV10, dimers' binding on metals had a median error of 47% (0.09 eV; always guessing the measured median gives 34%), too strong in 6 of 14, with the right sign in 10 of 11 changes over 0.1 eV. Lone atoms' binding, nearly all on metals, had a median error of 26% (0.53 eV; always guessing the measured median gives 15%), too strong in 21 of 26, with the right sign in 48 of 62 changes over 0.1 eV. Whether the flat cluster of six is the lower gave the observed wetting in 50 of 59 pairs, and wrongly said 'wets' in 9 and 'does not wet' in 0, while guessing that metals alone are wetted gets 50. No nitride, silica or passivated face was among these. A search of twice the effort from another seed, on 25 random pairs of this sort, ended over 0.1 eV lower for 8 of 129 structures and as much higher for 1 (by at most 1.2 eV, or 11% of that one's binding against free atoms). It found 6 forms that the first hadn't, and missed 3. With a denser mesh (and a metal one layer thicker) or a wider sheet, the binding per atom of 12 clusters of four against free atoms moved by at most 0.09 eV (2%). Heaped less flat moved by at most 0.11 eV (10% of its mean size), but for one case whose new search missed the lowest heap, by 2.0 eV.", "doubts": ["Some of these results are doubtful; see the notes after them."], "note": "Its flat form's atoms differ in height by 1.0 Å, so that form isn't a level layer. Its heaped form is an upright chain, and not a compact mound.", "energies_eV": {"heaped less flat, for the whole cluster (positive if flat is lower)": {"r²SCAN+rVV10": 0.87, "PBEsol": 0.91, "rev-vdW-DF2": 0.65}, "binding per atom, against lone adatoms": {"r²SCAN+rVV10": 0.54, "PBEsol": 0.57, "rev-vdW-DF2": 0.27}, "binding of the last atom, against a lone adatom": {"r²SCAN+rVV10": 1.2, "PBEsol": 1.18, "rev-vdW-DF2": 0.68}, "energy per atom over the bulk metal": {"r²SCAN+rVV10": 0.96, "PBEsol": 0.78, "rev-vdW-DF2": 0.67}, "binding per atom, against free atoms": {"r²SCAN+rVV10": 0.73, "PBEsol": 0.8, "rev-vdW-DF2": 0.43}}, "agreement_on_the_sign": {"heaped less flat, for the whole cluster (positive if flat is lower)": "all 3 methods agree", "binding per atom, against lone adatoms": "all 3 methods agree"}, "structures_in_r²SCAN+rVV10": {"surface_cell_ang": [[14.53, 0.0], [7.27, 12.59]], "flat": {"shape": "planar", "raised_atoms": 0, "distances_between_neighbours_ang": [2.35, 2.36], "each_atom's_nearest_in_the_slab_ang": ["S 2.38, S 2.58", "S 2.92", "S 2.38, S 2.61"], "heights_over_the_clean_slab's_highest_atom_but_H_ang": [1.58, 2.59, 1.6], "largest_move_of_a_slab_atom_but_H_ang": 0.26, "bader_charge_e": 1.22, "atoms'_Hirshfeld_moments_muB": [0.0, 0.0, 0.0], "moment_of_the_cell_muB": 0.0, "work_function_eV": 4.46, "binding_within_the_cluster_lifted_off_and_frozen_eV": -0.18, "binding_of_that_frozen_cluster_to_the_slab_eV": 2.36, "distance_to_its_periodic_image_ang": 10.3, "atoms_from_its_middle_ang": ["Zn 1.09 -1.83 -0.34", "Zn -0.04 -0.03 0.67", "Zn -1.05 1.85 -0.33"], "nearest_slab_atoms_ang": ["S 0.93 -3.59 -1.93", "S -2.65 2.60 -1.92", "S 2.66 -0.56 -1.96", "S 0.84 2.59 -1.95", "S -0.87 -0.50 -2.08", "Hf 0.93 -1.56 -3.62", "Hf -0.89 1.59 -3.61"]}, "heaped": {"shape": "a line", "raised_atoms": 2, "distances_between_neighbours_ang": [2.39, 2.56], "each_atom's_nearest_in_the_slab_ang": ["S 2.43, S 2.43, S 2.44", "S 4.23", "S 6.59"], "heights_over_the_clean_slab's_highest_atom_but_H_ang": [1.3, 3.69, 6.25], "largest_move_of_a_slab_atom_but_H_ang": 0.14, "bader_charge_e": 0.88, "atoms'_Hirshfeld_moments_muB": [0.1, 0.1, 0.3], "moment_of_the_cell_muB": 1.0, "work_function_eV": 4.05, "binding_within_the_cluster_lifted_off_and_frozen_eV": -0.05, "binding_of_that_frozen_cluster_to_the_slab_eV": 1.36, "distance_to_its_periodic_image_ang": 14.5, "atoms_from_its_middle_ang": ["Zn 0.01 0.01 -2.45", "Zn 0.00 0.00 -0.06", "Zn -0.02 -0.01 2.50"], "nearest_slab_atoms_ang": ["S 1.78 -1.01 -3.77", "S 0.01 2.05 -3.77", "S -1.76 -1.02 -3.77"]}}, "lone_adatom": {"binding_against_the_free_atom_eV": {"r²SCAN+rVV10": 0.18, "PBEsol": 0.23, "rev-vdW-DF2": 0.16}, "in_r²SCAN+rVV10": {"each_atom's_nearest_in_the_slab_ang": ["S 3.27"], "heights_over_the_clean_slab's_highest_atom_but_H_ang": [2.53], "largest_move_of_a_slab_atom_but_H_ang": 0.03, "bader_charge_e": 0.11, "atoms'_Hirshfeld_moments_muB": [0.0], "moment_of_the_cell_muB": 0.0, "highest_filled_and_lowest_empty_level_on_the_mesh_from_the_vacuum_eV": [-5.91, -5.09]}}, "free_atom's_unpaired_electrons": {"r²SCAN+rVV10": 0.0, "PBEsol": 0.0, "rev-vdW-DF2": 0.0, "HSE06+D3(BJ)": 0.0}, "bulk_metal_cohesive_energy_eV": {"r²SCAN+rVV10": 1.69, "PBEsol": 1.58, "rev-vdW-DF2": 1.1}, "clean_slab_in_r²SCAN+rVV10": {"band_edges_from_the_vacuum_on_a_3x3_mesh_through_Gamma_eV": [-6.71, -5.08]}, "other_runs": "Those of the lone adatom, the clean slab and the other references are in this pair's record of two atoms, and each smaller cluster's in its own.", "notes_on_the_results": {"doubts": ["The program questioned the state or energy of the heaped cluster of 2 in HSE06+D3(BJ) (excitonic_instability)."]}, "run_times": ["relaxations with a learned potential, and not DFT, 4 runs (51 atoms): 1 to 12 s each on one shared H100.", "search for a cluster's structures on the learned potential PET-MAD-S v1.6.0 (51 atoms): 166 s on 8 vCPUs (Intel Xeon).", "search for a cluster's structures on the learned potential PET-OMat-S v1.0.0 (51 atoms): 183 s on 8 vCPUs (AMD EPYC).", "r²SCAN+rVV10 points of a first look at a cluster, in the DFT code, 8 runs (51 atoms): 11 to 15 s each on one H100.", "r²SCAN+rVV10 points of a first look at a cluster (first steps chosen on PET-MAD-S v1.6.0, corrected to them), in the DFT code, 5 runs (51 atoms): 18 to 27 s each on one H100.", "r²SCAN+rVV10 points of a first look at a cluster (first steps chosen on PET-OMat-S v1.0.0, corrected to them), in the DFT code, 8 runs (51 atoms): 17 to 28 s each on one H100.", "r²SCAN+rVV10 points that relax a cluster, in the DFT code, 3 runs (51 atoms): 9 to 32 s each on one H100.", "r²SCAN+rVV10 points that relax a cluster (first steps chosen on PET-MAD-S v1.6.0, corrected to them), in the DFT code, 3 runs (51 atoms): 16 to 43 s each on one H100.", "r²SCAN+rVV10 points that relax a cluster, with the search for lower states (first steps chosen on PET-MAD-S v1.6.0, corrected to them), in the DFT code, 2 runs (51 atoms): 29 to 36 s each on one H100.", "r²SCAN+rVV10 points that relax a cluster, with the search for lower states, in the DFT code (51 atoms): 33 s on one H100.", "PBEsol points that relax a cluster, with the search for lower states (first steps chosen on PET-MAD-S v1.6.0, corrected to them), in the DFT code, 2 runs (51 atoms): 22 to 29 s each on one H100.", "rev-vdW-DF2 points that relax a cluster, with the search for lower states (first steps chosen on PET-MAD-S v1.6.0, corrected to them), in the DFT code, 2 runs (51 atoms): 24 to 32 s each on one H100.", "r²SCAN+rVV10 single points of a cluster lifted off its slab, with the search for lower states, in the DFT code, 2 runs (3 atoms): 9 s each on one H100."]}